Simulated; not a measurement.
{"material": "P4/mmm Sr₂Nb₅O₉(001) on Pnnm In₄Se₃(010)", "family": "metals on semiconductors and insulators", "design": {"substrate": "In4Se3", "film": "Sr2Nb5O9", "fit": 1}, "method": "One abrupt interface between two stoichiometric slabs in vacuum, at 0 K, with the film strained to the substrate. Indices are on the axes of each space group's standard setting. Each crystal was relaxed beforehand in r²SCAN+rVV10 in VASP. The learned potential PET-MAD ranked its faces and endings, and with D3 chose the arrangement, and but for magnetic metals and some other magnets set the film's thinning and inner displacements and each slab's far face, which DFT holds as they are. r²SCAN+rVV10 in our DFT code (PAW, 480 eV, dipole correction) relaxed up to 6 Å on each side of the interface, and the same atoms of each slab alone, for up to three pairs of endings. The values are those of the pair with the highest work of separation less the cost of its two cuts, which is the potential's less what the bare slabs gain in DFT. Band edges are those of the unstrained bulk crystals in HSE06, plus any spin–orbit shift from r²SCAN in VASP, lined up by the atoms' potentials in each slab's middle, and followed to the interface along any field there.", "check_against_measurements": {"summary": "The barriers were compared with published measurements on 249 pairs, whatever face was measured and with a pair's two barriers related by its measured gap, and were 0.45 eV off for electrons and 0.53 for holes (root mean square), with the largest misses on wide gaps. Their differences between two substrates under one metal beat predicting none, though for electrons only narrowly without the gaps of over 5 eV, but those between two metals on one substrate didn't: they were 0.44 eV off against 0.38, though 70% of those measured at 0.2 eV or more had the right sign. The works were compared with those of 62 pairs, mostly from liquid drops on ceramics or glass and then raised by 28% (the median by which the solid metals' calculated surface energies exceed their liquids' measured surface tensions), and were 0.76 J/m² too high on average, most of all on nitrides, SiC and diamond, and their differences were worse than predicting none (1.04 against 0.54 J/m²). The dipole is unchecked. Where two metals' barriers were calculated to differ by 0.65 eV or more, the measured difference was typically a third of that, so a ranking of metals is the calculation's, and may not hold in real contacts. The 25 electron barriers that were calculated at 0.6 eV or less, with 1.5 eV or more for holes, were 0.5 eV too low on average. About a fifth of the library was added after this comparison: most of its magnets, ordered alloys and semimetals, every crystal of over 24 atoms, and those with Pr, Nd or a noble gas. Eleven electron barriers with those metals, seven of them Cr's, were then 0.77 eV off, or 0.43 without Cr on BN, which was 2.2 eV too low. Three more were stopped unfinished.", "properties": {"electron barrier": {"bar": "missed, with an error in a change of substrate of 0.63 eV, against a bar of 0.40 and 1.31 for predicting no change", "least_change_taken_as_resolved": "0.65 eV"}, "hole barrier": {"bar": "missed, with an error in a change of substrate of 0.80 eV, against a bar of 0.40 and 1.71 for predicting no change", "least_change_taken_as_resolved": "0.8 eV"}}, "failed": {"a barrier's change between two metals on one substrate": "an error of 0.44 eV, against a bar of 0.40 and 0.38 for predicting no change", "work of separation": "an error in a change of 1.04 J/m², against a bar of 0.45 and 0.54 for predicting no change"}}, "known_limit": "Against measurements of liquid metals on crystals with a gap, this method's works of separation did worse than predicting no change. They are those of ideal, clean faces, and can be many times the measured ones, above all on diamond, SiC and nitrides.", "warnings": ["Only those faces of In₄Se₃ that have small cells were tried, so it may have one of lower energy.", "Nothing tests how far the two crystals would react in time, or whether this interface could be grown. Other faces, endings or oxygen contents can give very different values."], "caution": "Some of these results are doubtful; see the notes after them.", "substrate": {"formula": "In4Se3", "space_group": "Pnnm", "lattice_lengths_A": [12.372, 15.444, 4.085], "face": "(010)", "cells_in_the_ending": 1, "outer_planes_before_relaxing": "InSe, In at 1.7 Å, Se at 2.6 Å", "on_the_relaxed_bare_face": "each element's outermost atom lies at a depth of 0.0 Å for Se and 0.4 Å for In", "hse06_gap_eV": 0.62, "r2scan_rvv10_gap_without_spin_orbit_coupling_eV": 0.45, "spin_orbit_coupling_included": true, "bare_ionisation_energy_eV": 4.86, "bare_electron_affinity_eV": 4.23}, "film": {"formula": "Sr2Nb5O9", "space_group": "P4/mmm", "lattice_lengths_A": [4.14, 4.14, 12.001], "face": "(001)", "cells_in_the_ending": 1, "outer_planes_before_relaxing": "SrO, NbO₂ at 2.0 Å", "on_the_relaxed_bare_face": "each element's outermost atom lies at a depth of 0.0 Å for O, 0.3 Å for Sr and 2.0 Å for Nb", "note": "The lattice lengths are the unstrained crystal's, and the bare levels the strained film's.", "bare_work_function_eV": 1.38}, "fit": "3 cells of Sr₂Nb₅O₉(001) on 1 of In₄Se₃(010), with [100] along [001], in 50.5 Å² and 90 atoms; the film is strained by −0.4% and −1.3% in the plane and +0.6% along its normal", "values": {"electron_barrier_eV": -0.24, "hole_barrier_eV": 0.87, "work_of_separation_J_per_m2": 0.61, "shortest_distance_across_A": 2.52, "interface_dipole_eV": -2.61}, "standard_errors": {"electron_barrier_eV": 0.24, "hole_barrier_eV": 0.24, "interface_dipole_eV": 0.24}, "definitions": {"electron_barrier_eV": "The substrate's conduction edge less the Fermi level.", "hole_barrier_eV": "The Fermi level less the substrate's valence edge.", "work_of_separation_J_per_m2": "The energy to part the interface into two relaxed slabs, with the film still strained.", "shortest_distance_across_A": "The shortest distance between an atom of the substrate and one of the film.", "interface_dipole_eV": "How far joining raises the film's levels against the substrate's, from where a common vacuum level puts them.", "standard_errors": "Rough allowances for tied endings, a field in a slab, charge in r²SCAN's bands or a semimetal's gap on the k-mesh. They aren't statistical, and leave out the method's own error."}, "search": ["the learned potential PET-MAD, with D3's dispersion, relaxed 32 placings of 2 pairs of endings, and has a work of separation of 0.65 J/m² for this one", "In₄Se₃ ends, before relaxing and in one cell of its face, in InSe, In at 1.7 Å, Se at 2.6 Å", "Sr₂Nb₅O₉ ends, before relaxing and in one cell of its face, in SrO, NbO₂ at 2.0 Å"], "other_endings": ["in the same DFT with Sr₂Nb₅O₉ ending in NbO₂, Nb₂O at 2.1 Å, which ranks 0.07 J/m² behind: electron barrier −0.25 eV, hole barrier 0.87 eV, dipole −1.12 eV and work of separation 0.52 J/m², with a bare work function of 2.87 eV for Sr₂Nb₅O₉ and Nb–Se nearest across (its joined cell's furthest atom, of In, moved 0.32 Å; less sure, for charge in r²SCAN's own bands and a negative barrier)"], "bonding": "shortest distance across 2.52 Å (O–In, the film's atom first); contacts within 1.17 times their covalent radii and 0.7 Å of both atoms' shortest: Sr–Se 4.0 per nm² at 3.21–3.25 Å", "structure": {"cell_A": [[4.085, 0.0, 0.0], [0.0, 12.372, 0.0], [0.0, 0.0, 51.2]], "symbols": "In Se In Se In In Se Se In In Se In Se In In Se In Se In In Se Se In In Se In Se In In Se In Se In In Se Se In In Se In Se In O O Nb Nb Nb O Nb O O Sr O Nb O O O Sr O O Nb Nb Nb O Nb O O Sr O Nb O O O Sr O O Nb Nb Nb O Nb O O Sr O Nb O O O Sr", "substrate_atoms": 42, "positions_from_the_learned_potential_A": [[4.08, 11.02, 7.03], [4.08, 8.15, 6.66], [2.04, 7.89, 8.29], [2.04, 10.44, 9.33], [2.05, 6.51, 10.7], [4.08, 10.43, 11.16], [2.05, 1.74, 11.19], [0.01, 7.88, 11.95], [2.04, 4.15, 12.24], [0.01, 0.52, 12.48], [0.0, 4.32, 13.99], [2.04, 7.49, 14.35], [2.04, 10.44, 14.35], [0.0, 1.78, 14.95], [0.0, 10.59, 16.03], [2.04, 1.93, 16.62], [2.04, 4.88, 16.63], [0.0, 8.05, 16.99], [0.0, 12.06, 18.38], [2.04, 8.18, 18.74], [0.0, 4.46, 19.02], [2.04, 10.65, 19.68], [0.0, 1.99, 19.96], [2.04, 5.87, 20.32], [2.04, 1.87, 21.71], [0.0, 11.07, 22.07], [0.0, 8.11, 22.08], [2.04, 4.41, 22.67], [2.04, 7.97, 23.75], [0.0, 4.26, 24.35], [0.0, 1.3, 24.35], [2.04, 10.51, 24.71], [2.04, 6.72, 26.22], [4.08, 10.28, 26.43], [2.05, 1.75, 26.81], [0.0, 7.93, 27.55], [2.03, 4.31, 27.65], [0.01, 0.29, 27.89], [4.08, 4.38, 29.56], [4.07, 1.77, 30.25], [2.03, 2.03, 32.04], [2.02, 4.85, 31.86], [3.99, 4.09, 44.54], [1.94, 6.15, 44.53], [1.95, 4.09, 44.42], [3.99, 4.09, 42.47], [1.95, 6.14, 42.47], [3.99, 6.15, 42.33], [1.95, 4.09, 40.42], [3.99, 4.09, 40.28], [1.95, 6.15, 40.28], [4.0, 6.17, 38.52], [1.94, 4.01, 38.29], [1.97, 4.12, 36.33], [4.0, 4.11, 36.32], [1.97, 6.18, 36.42], [1.89, 4.34, 34.4], [4.06, 6.24, 34.59], [3.99, 12.34, 44.54], [1.94, 2.03, 44.53], [1.95, 12.34, 44.42], [3.99, 12.34, 42.47], [1.95, 2.02, 42.47], [3.99, 2.03, 42.33], [1.95, 12.34, 40.42], [3.99, 12.34, 40.28], [1.95, 2.03, 40.28], [3.99, 2.01, 38.53], [1.96, 0.08, 38.3], [1.98, 12.36, 36.32], [4.02, 0.02, 36.32], [1.98, 2.04, 36.11], [1.97, 11.85, 34.47], [4.04, 2.17, 34.49], [3.99, 8.21, 44.54], [1.94, 10.28, 44.53], [1.95, 8.22, 44.42], [3.99, 8.21, 42.47], [1.95, 10.27, 42.47], [3.99, 10.27, 42.33], [1.95, 8.21, 40.42], [3.99, 8.21, 40.28], [1.95, 10.27, 40.28], [4.0, 10.3, 38.51], [1.92, 8.13, 38.37], [1.97, 8.24, 36.42], [3.99, 8.23, 36.41], [1.97, 10.26, 36.6], [1.88, 8.3, 34.48], [4.03, 10.28, 34.67]], "relaxed_positions_A": [[4.08, 11.02, 7.03], [4.08, 8.15, 6.66], [2.04, 7.89, 8.29], [2.04, 10.44, 9.33], [2.05, 6.51, 10.7], [4.08, 10.43, 11.16], [2.05, 1.74, 11.19], [0.01, 7.88, 11.95], [2.04, 4.15, 12.24], [0.01, 0.52, 12.48], [0.0, 4.32, 13.99], [2.04, 7.49, 14.35], [2.04, 10.44, 14.35], [0.0, 1.78, 14.95], [0.0, 10.59, 16.03], [2.04, 1.93, 16.62], [2.04, 4.88, 16.63], [0.0, 8.05, 16.99], [0.0, 12.06, 18.38], [2.04, 8.18, 18.74], [0.0, 4.46, 19.02], [2.04, 10.65, 19.68], [0.0, 1.99, 19.96], [2.04, 5.87, 20.32], [2.04, 1.87, 21.71], [0.0, 11.07, 22.07], [0.0, 8.11, 22.08], [2.04, 4.41, 22.67], [2.04, 7.97, 23.75], [0.0, 4.26, 24.35], [0.0, 1.3, 24.35], [2.04, 10.51, 24.71], [2.04, 6.69, 26.22], [4.08, 10.28, 26.43], [2.03, 1.74, 26.74], [-0.0, 7.94, 27.54], [2.03, 4.29, 27.62], [-0.01, 0.31, 27.88], [4.07, 4.35, 29.42], [4.06, 1.81, 30.22], [2.01, 1.99, 31.97], [1.99, 4.87, 32.05], [4.01, 4.08, 44.57], [1.96, 6.14, 44.57], [1.97, 4.09, 44.45], [4.01, 4.08, 42.5], [1.97, 6.14, 42.51], [4.01, 6.14, 42.37], [1.97, 4.08, 40.45], [4.01, 4.08, 40.31], [1.96, 6.14, 40.31], [4.01, 6.19, 38.54], [1.97, 4.02, 38.35], [1.97, 4.14, 36.39], [4.01, 4.14, 36.39], [1.97, 6.18, 36.42], [1.96, 4.19, 34.47], [4.02, 6.27, 34.61], [4.01, 12.33, 44.57], [1.96, 2.02, 44.57], [1.97, 12.33, 44.45], [4.01, 12.33, 42.5], [1.97, 2.01, 42.51], [4.01, 2.02, 42.37], [1.97, 12.33, 40.45], [4.01, 12.33, 40.31], [1.96, 2.02, 40.31], [4.01, 2.01, 38.54], [1.97, 0.06, 38.34], [1.97, 12.39, 36.35], [4.01, 0.01, 36.37], [1.97, 2.03, 36.2], [1.96, 11.86, 34.53], [4.03, 2.3, 34.46], [4.01, 8.21, 44.57], [1.96, 10.27, 44.57], [1.97, 8.21, 44.45], [4.01, 8.2, 42.5], [1.97, 10.26, 42.51], [4.01, 10.26, 42.37], [1.97, 8.2, 40.45], [4.01, 8.2, 40.31], [1.96, 10.27, 40.31], [4.01, 10.31, 38.52], [1.96, 8.11, 38.4], [1.97, 8.27, 36.44], [4.01, 8.26, 36.44], [1.97, 10.27, 36.65], [1.96, 8.3, 34.52], [4.01, 10.32, 34.64]], "largest_force_eV_per_A": 0.042}, "notes_on_the_results": {"warnings": ["The Fermi level has reached r²SCAN's own conduction band, whose carriers hold it back, so the barriers are less sure. The edges are read just behind the relaxed atoms.", "A negative barrier's size isn't reliable, since the edges were corrected after the charge had settled, and the k-mesh misses the band's extremum. It means that there is little or no barrier, and that the other is about the gap."]}, "run_times": ["structure search with the learned potential PET-MAD and D3 (90 atoms): 157 s on 16 vCPUs (AMD EPYC).", "r²SCAN+rVV10 potentials and edges of a bulk crystal in our DFT code (28 atoms): 11 s on 16 vCPUs (AMD EPYC).", "HSE06 band edges of a bulk crystal in our DFT code (28 atoms): 13 s on 60 vCPUs (AMD EPYC).", "r²SCAN+rVV10 relaxation of a slab in our DFT code, 5 runs (42 to 90 atoms): 50 to 439 s each on 16 vCPUs (AMD EPYC, Intel Xeon).", "r²SCAN+rVV10 single point of a slab in our DFT code, 2 runs (42 to 90 atoms): 71 to 567 s each on 16 vCPUs (AMD EPYC, Intel Xeon).", "r²SCAN+rVV10 single point of a slab in our DFT code, 3 runs (48 to 90 atoms): 257 to 1,553 s each on 16 vCPUs (Intel Xeon)."]}